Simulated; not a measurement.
{"series": "Ordered monolayers: R = dodecyl; bare Cu(110); 4.46 molecules per nm²", "what_changes": "the head", "about": "These values are gathered from the members' own records, and the series may have further members that aren't given here. A pair of members is compared in the methods that have both. The methods disagree on it if two put it in opposite orders, each by more than any stated margin, and it's otherwise too close to tell if one is within that margin. Signs are counted likewise. A percentage is null where the mean size is within the margin. Agreement between methods doesn't show that they're right.", "quantities": [{"quantity": "the energy of the equation, per molecule, in eV", "methods_and_checks": ["Plane-wave PAW DFT in VASP 6.6.1, at 0 K with no vibrations. rev-vdW-DF2 relaxed the structures, and r²SCAN+rVV10, optB88-vdW and BEEF-vdW are single points on those. This slab is thin: in single points with six more planes, two layers bound about 0.05 eV (2 to 5%) more weakly, and their changes of work function were up to 0.1 eV more negative, which is a third of the smaller. These calculations missed our marks against measured monolayers, as their changes of work function are off by 69 to 87%, mostly too negative, and their energies are unchecked. A second, harder search of 55 random layers found a packing over 0.1 eV lower for 3 of them, by up to 0.3 eV (16%). It moved their changes of work function, which depend strongly on the packing, by about 0.14 eV (12%) on average, and by up to 1.6 eV."], "members": [{"member": "R–COOH → RCOO* + ½ H₂", "rev-vdW-DF2": -2.09, "r²SCAN+rVV10": -2.39, "optB88-vdW": -2.58, "BEEF-vdW": -1.7}, {"member": "R–PO(OH)₂ → RPO₃H* + ½ H₂", "rev-vdW-DF2": -2.91, "r²SCAN+rVV10": -3.34, "optB88-vdW": -3.45, "BEEF-vdW": -2.09}, {"member": "R–SH → RS* + ½ H₂", "rev-vdW-DF2": -2.4, "r²SCAN+rVV10": -2.68, "optB88-vdW": -2.81, "BEEF-vdW": -1.72}], "agreement": {"margin": 0.1, "all methods": {"on_each_member's_sign": {"agree": 3, "disagree": 0}, "on_each_pair's_order": {"agree": 2, "disagree": 0, "too_close_to_tell": 1}}, "r²SCAN+rVV10 against rev-vdW-DF2": {"on_each_member's_sign": {"agree": 3, "disagree": 0}, "on_each_pair's_order": {"agree": 3, "disagree": 0}, "mean_difference": -0.337, "mean_absolute_difference_as_percent_of_the_mean_size": 13.6, "mean_absolute_difference_in_changes_between_members_as_percent_of_their_mean_size": 18.3}, "optB88-vdW against rev-vdW-DF2": {"on_each_member's_sign": {"agree": 3, "disagree": 0}, "on_each_pair's_order": {"agree": 3, "disagree": 0}, "mean_difference": -0.48, "mean_absolute_difference_as_percent_of_the_mean_size": 19.5, "mean_absolute_difference_in_changes_between_members_as_percent_of_their_mean_size": 15.9}, "BEEF-vdW against rev-vdW-DF2": {"on_each_member's_sign": {"agree": 3, "disagree": 0}, "on_each_pair's_order": {"agree": 2, "disagree": 0, "too_close_to_tell": 1}, "mean_difference": 0.63, "mean_absolute_difference_as_percent_of_the_mean_size": 25.5, "mean_absolute_difference_in_changes_between_members_as_percent_of_their_mean_size": 52.4}}}, {"quantity": "the change of work function, in eV", "methods_and_checks": ["Plane-wave PAW DFT in VASP 6.6.1, at 0 K with no vibrations. rev-vdW-DF2 relaxed the structures, and r²SCAN+rVV10, optB88-vdW and BEEF-vdW are single points on those. This slab is thin: in single points with six more planes, two layers bound about 0.05 eV (2 to 5%) more weakly, and their changes of work function were up to 0.1 eV more negative, which is a third of the smaller. These calculations missed our marks against measured monolayers, as their changes of work function are off by 69 to 87%, mostly too negative, and their energies are unchecked. A second, harder search of 55 random layers found a packing over 0.1 eV lower for 3 of them, by up to 0.3 eV (16%). It moved their changes of work function, which depend strongly on the packing, by about 0.14 eV (12%) on average, and by up to 1.6 eV."], "members": [{"member": "R–COOH → RCOO* + ½ H₂", "rev-vdW-DF2": -0.48, "r²SCAN+rVV10": -0.44, "optB88-vdW": -0.47, "BEEF-vdW": -0.3}, {"member": "R–PO(OH)₂ → RPO₃H* + ½ H₂", "rev-vdW-DF2": -0.49, "r²SCAN+rVV10": -0.45, "optB88-vdW": -0.46, "BEEF-vdW": -0.32}, {"member": "R–SH → RS* + ½ H₂", "rev-vdW-DF2": -0.73, "r²SCAN+rVV10": -0.69, "optB88-vdW": -0.72, "BEEF-vdW": -0.57}], "agreement": {"margin": 0.3, "all methods": {"on_each_member's_sign": {"agree": 2, "disagree": 0, "too_close_to_tell": 1}, "on_each_pair's_order": {"agree": 0, "disagree": 0, "too_close_to_tell": 3}}, "r²SCAN+rVV10 against rev-vdW-DF2": {"on_each_member's_sign": {"agree": 3, "disagree": 0}, "on_each_pair's_order": {"agree": 0, "disagree": 0, "too_close_to_tell": 3}, "mean_difference": 0.04, "mean_absolute_difference_as_percent_of_the_mean_size": 7.1, "mean_absolute_difference_in_changes_between_members_as_percent_of_their_mean_size": null}, "optB88-vdW against rev-vdW-DF2": {"on_each_member's_sign": {"agree": 3, "disagree": 0}, "on_each_pair's_order": {"agree": 0, "disagree": 0, "too_close_to_tell": 3}, "mean_difference": 0.0167, "mean_absolute_difference_as_percent_of_the_mean_size": 2.9, "mean_absolute_difference_in_changes_between_members_as_percent_of_their_mean_size": null}, "BEEF-vdW against rev-vdW-DF2": {"on_each_member's_sign": {"agree": 2, "disagree": 0, "too_close_to_tell": 1}, "on_each_pair's_order": {"agree": 0, "disagree": 0, "too_close_to_tell": 3}, "mean_difference": 0.17, "mean_absolute_difference_as_percent_of_the_mean_size": 30.0, "mean_absolute_difference_in_changes_between_members_as_percent_of_their_mean_size": null}}}]}